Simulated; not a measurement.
{"material": "amorphous Si₇₈Sc₂₂ oxide", "family": "silicate, aluminate and oxynitride glasses", "design": {"Al": 0, "Mg": 0, "Sr": 0, "La": 0, "Y": 0, "Sc": 22, "Ta": 0, "Ti": 0, "nitrogen": 0}, "nominal_atomic_percent": {"Si": 26.99, "Sc": 7.61, "O": 65.4}, "method": "One small cell of this glass, which a learned potential quenched from the melt. r²SCAN in the DFT code relaxed the atoms without spin, in a cell whose volume the potential had set, and HSE06 was run on the result. A gap lies between a cell's highest filled and lowest empty levels at Γ, so tail and defect states count. The formation energy is from the elements' crystals and O₂ and N₂ molecules, with no correction. The quench is many orders of magnitude faster than any real melt's, and the glass has no hydrogen or pores, so a deposited film may be denser or lighter. This composition may crystallise or unmix when it is really melted.", "check_against_measurements": "None of these values has been checked against measurements.", "atoms_in_the_cell": {"O": 51, "Sc": 6, "Si": 21}, "shows_crystalline_order": false, "formation_energy_ev_per_atom": -3.05, "r2scan_gap_ev": 5.059, "hse06_gap_ev": 6.414, "relaxation": {"converged": true, "steps": 8, "energy_change_ev": -0.102, "largest_force_left_ev_per_angstrom": 0.038}, "structure_from_the_learned_potential": {"cubic_cell_side_angstrom": 10.41, "positions_angstrom": {"O": [[9.71, 5.766, 9.877], [9.201, 3.039, 2.117], [7.588, 4.68, 0.089], [7.171, 8.225, 6.596], [4.979, 4.006, 4.872], [5.932, 7.558, 2.026], [8.929, 9.815, 5.536], [0.51, 3.369, 8.421], [2.57, 6.357, 2.655], [6.618, 0.263, 7.849], [4.896, 4.106, 2.259], [10.193, 3.84, 5.92], [1.808, 6.303, 0.125], [4.942, 4.017, 7.557], [6.943, 3.007, 6.183], [4.912, 5.227, 9.934], [1.908, 9.425, 7.166], [5.029, 7.647, 7.561], [4.489, 1.74, 3.596], [0.068, 5.768, 2.663], [7.92, 0.715, 2.065], [10.005, 9.964, 3.107], [7.644, 7.96, 4.103], [0.244, 8.129, 9.39], [1.246, 8.486, 1.398], [9.872, 10.186, 0.48], [5.621, 9.841, 0.607], [2.172, 1.457, 7.801], [3.719, 8.008, 0.988], [0.948, 0.581, 5.141], [5.31, 2.575, 9.76], [4.567, 9.563, 3.039], [8.356, 8.467, 1.668], [8.921, 1.603, 4.351], [3.603, 10.332, 5.374], [6.06, 0.096, 5.116], [8.562, 4.29, 7.988], [4.103, 10.263, 8.423], [2.978, 3.604, 9.134], [2.334, 3.634, 6.493], [1.854, 10.137, 9.788], [1.616, 3.869, 3.806], [6.44, 5.687, 6.281], [9.213, 1.749, 7.227], [1.435, 5.785, 5.077], [1.178, 6.163, 7.929], [7.385, 6.558, 8.617], [6.844, 2.795, 3.329], [9.526, 7.272, 5.932], [1.729, 8.458, 4.854], [7.704, 5.908, 2.362]], "Sc": [[9.201, 4.867, 1.502], [5.896, 5.339, 1.168], [5.321, 9.495, 6.893], [7.582, 1.199, 6.324], [1.001, 7.329, 6.346], [5.657, 0.692, 9.529]], "Si": [[5.268, 3.185, 3.502], [0.7, 9.247, 0.062], [9.666, 3.26, 7.379], [7.48, 7.471, 2.593], [2.024, 3.042, 7.993], [9.005, 9.944, 1.816], [1.281, 4.136, 5.402], [2.341, 7.269, 1.323], [5.847, 4.155, 6.244], [8.212, 2.096, 2.918], [8.25, 5.305, 9.176], [2.047, 9.845, 5.54], [1.437, 5.487, 3.408], [4.737, 0.273, 4.191], [2.512, 0.008, 8.36], [8.371, 8.249, 5.503], [9.885, 0.293, 4.527], [4.942, 8.836, 1.627], [4.589, 3.88, 9.139], [6.429, 6.912, 7.328], [0.691, 6.551, 9.387]]}}, "structure_relaxed_by_dft": {"cubic_cell_side_angstrom": 10.41, "positions_angstrom": {"O": [[9.723, 5.72, 9.868], [9.2, 3.061, 2.15], [7.585, 4.663, 0.081], [7.174, 8.205, 6.588], [4.985, 4.064, 4.836], [5.959, 7.586, 2.066], [8.956, 9.808, 5.588], [0.474, 3.374, 8.397], [2.616, 6.323, 2.652], [6.592, 0.232, 7.839], [4.956, 4.09, 2.222], [10.182, 3.816, 5.894], [1.817, 6.298, 0.129], [4.872, 4.128, 7.531], [6.829, 2.95, 6.237], [4.899, 5.24, 9.939], [1.902, 9.443, 7.148], [5.043, 7.608, 7.566], [4.498, 1.761, 3.603], [0.12, 5.771, 2.587], [7.951, 0.726, 2.076], [9.989, 9.933, 3.152], [7.73, 7.972, 4.101], [0.221, 8.112, 9.451], [1.294, 8.48, 1.413], [9.926, 10.217, 0.534], [5.604, 9.86, 0.622], [2.183, 1.48, 7.855], [3.76, 7.969, 0.995], [0.947, 0.603, 5.143], [5.262, 2.574, 9.653], [4.542, 9.577, 3.042], [8.367, 8.483, 1.648], [8.925, 1.589, 4.368], [3.583, 10.351, 5.368], [6.037, 0.076, 5.125], [8.537, 4.289, 7.959], [4.1, 10.238, 8.409], [2.93, 3.684, 9.13], [2.307, 3.611, 6.477], [1.863, 10.109, 9.782], [1.611, 3.849, 3.786], [6.494, 5.667, 6.272], [9.167, 1.754, 7.236], [1.425, 5.767, 5.048], [1.185, 6.2, 7.942], [7.382, 6.539, 8.622], [6.858, 2.777, 3.382], [9.55, 7.268, 5.984], [1.702, 8.482, 4.839], [7.72, 5.924, 2.344]], "Sc": [[9.194, 4.862, 1.49], [5.896, 5.376, 1.145], [5.311, 9.469, 6.893], [7.54, 1.188, 6.321], [1.025, 7.309, 6.326], [5.622, 0.696, 9.506]], "Si": [[5.286, 3.198, 3.497], [0.718, 9.238, 0.093], [9.636, 3.258, 7.355], [7.513, 7.489, 2.598], [2.0, 3.072, 7.997], [9.026, 9.947, 1.842], [1.267, 4.113, 5.378], [2.362, 7.247, 1.33], [5.817, 4.174, 6.234], [8.227, 2.1, 2.943], [8.252, 5.289, 9.166], [2.036, 9.856, 5.526], [1.45, 5.462, 3.376], [4.73, 0.287, 4.195], [2.506, 0.007, 8.35], [8.405, 8.248, 5.536], [9.883, 0.285, 4.559], [4.955, 8.848, 1.645], [4.548, 3.916, 9.109], [6.448, 6.89, 7.324], [0.688, 6.541, 9.398]]}}, "run_times": ["a learned potential's quench at 7 K/ps in LAMMPS, 4 melts to a run, 4 runs (399 to 401 atoms): 2,831 to 3,118 s each on 4 vCPUs (AMD EPYC, Intel Xeon).", "a learned potential's quench of 6 small cells in LAMMPS (81 atoms): 155 s on 4 vCPUs (AMD EPYC).", "r²SCAN relaxation, 6 runs (78 to 81 atoms): 39 to 71 s each on 16 vCPUs (AMD EPYC, Intel Xeon).", "r²SCAN single point, 6 runs (78 to 81 atoms): 5 to 8 s each on 16 vCPUs (AMD EPYC, Intel Xeon).", "HSE06 single point, 6 runs (78 to 81 atoms): 11 to 17 s each on 16 vCPUs (AMD EPYC)."]}